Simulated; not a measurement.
{"series": "Substitutional Al at the 1/2⟨111⟩ 71° mixed dislocation in bcc elements", "what_changes": "the host", "about": "These values are gathered from the members' own records, and the series may have further members that aren't given here. A pair of members is compared in the methods that have both. The methods disagree on it if two put it in opposite orders, each by more than any stated margin, and it's otherwise too close to tell if one is within that margin. Signs are counted likewise. A percentage is null where the mean size is within the margin. Agreement between methods doesn't show that they're right.", "quantities": [{"quantity": "the binding energy at the best place found, in eV (positive for attraction)", "methods_and_checks": ["Plane-wave PAW DFT, on periodic arrays of dislocations 1 to 4 nm apart. PBEsol relaxed the structures, or RPBE those of Fe, Co and Ni, and the other methods are single points. This kind of calculation narrowly missed its check against measurements. r²SCAN gave 9 of 13 bindings within a factor of 1.5 (median error 18%), while H in Al, N in Fe, O in Ta and Ag in Al were 36 to 70% too weak. Differences between like cases had 13 of 16 signs right, but a median error of 53%, where 50% was allowed. That covers only the hosts Al, Fe, Ni, Cu, Ag, Ta and W."], "members": [{"member": "Nb", "PBEsol": 0.28, "r²SCAN": 0.31, "RPBE": 0.31}, {"member": "Mo", "PBEsol": 0.41, "r²SCAN": 0.46, "RPBE": 0.42}, {"member": "Ta", "PBEsol": 0.55, "r²SCAN": 0.6, "RPBE": 0.58}, {"member": "W", "PBEsol": 0.65, "r²SCAN": 0.69, "RPBE": 0.62}], "agreement": {"margin": 0.03, "all methods": {"on_each_member's_sign": {"agree": 4, "disagree": 0}, "on_each_pair's_order": {"agree": 6, "disagree": 0}}, "r²SCAN against PBEsol": {"on_each_member's_sign": {"agree": 4, "disagree": 0}, "on_each_pair's_order": {"agree": 6, "disagree": 0}, "mean_difference": 0.0425, "mean_absolute_difference_as_percent_of_the_mean_size": 9.0, "mean_absolute_difference_in_changes_between_members_as_percent_of_their_mean_size": 5.6}, "RPBE against PBEsol": {"on_each_member's_sign": {"agree": 4, "disagree": 0}, "on_each_pair's_order": {"agree": 6, "disagree": 0}, "mean_difference": 0.01, "mean_absolute_difference_as_percent_of_the_mean_size": 5.3, "mean_absolute_difference_in_changes_between_members_as_percent_of_their_mean_size": 16.0}}}]}